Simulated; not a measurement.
{"reaction": "MoCl4 + HBr → MoBrCl3 + HCl", "what": "Protolysis in the gas: the Br of HBr takes the place of Cl on Mo, and that leaves with its H.", "about": "One reaction of two uncharged molecules in the gas. The first is a precursor for atomic layer or chemical vapour deposition, a fragment of one or the product of its earlier exchanges, and the other a co-reactant, etchant, by-product or radical that it may meet. Such reactions run where doses overlap, and are only analogues of those on a surface. The reaction was listed by rule, so the same pair may react faster in another way, and its molecules may never have been made. Each is taken as a monomer, though some, such as BH3 and many of Al's, dimerise. Formulas show which atoms are joined, and no multiple bonds.", "method": {"program": "PySCF 2.15.1, in Gaussian basis sets with density fitting. Elements beyond Kr have scalar-relativistic core potentials, and lighter ones no relativity.", "search": "The learned potential OrbMol-v2 searched each molecule's shapes, conformers and spins. It sought the path from random guesses with the bonds half made, and by drawing the free molecules together, and followed each saddle down on both sides. Isomers of one complex are taken to interconvert freely.", "structures": "The lowest few forms of each molecule and the lowest path's saddles were relaxed in ωB97X-D3(BJ), in def2-TZVP with def2-SVP on C and H. So were that path's intermediates, and the reactants' complex and the deepest one where the potential binds them by over 34 kJ/mol, in one whole spin. That functional also gave the harmonic vibrations (by finite differences), the dipoles, the Mayer bond orders and the Hirshfeld charges, whose free atoms are spherical, spin-restricted Hartree–Fock ones.", "energies": "Single points on those structures in def2-TZVPD, with no counterpoise correction. ωB97M-V is the main method, and each molecule has the spin that is lowest in it. Open shells are unrestricted, and so is a singlet saddle, pair's complex or molecule with a partly filled d shell, where ωB97X-D3(BJ) finds that lower. Those states were tested for stability only in that functional, from which the others start. The d⁰ molecules of Cr, Ru and Os were tested too, unless a doubt says otherwise, but are taken as open shells only where all four functionals prefer that by 8 kJ/mol or more, since exact exchange favours it. Other singlet molecules are restricted and untested. r²SCAN has no exact exchange, and usually puts barriers too low. Spin–orbit coupling is left out, but for the levels of free O, OH and halogen atoms, which are from separate first-order PBE0 runs in our DFT code.", "CCSD(T)": "On restricted Hartree–Fock orbitals with a frozen core, in def2-TZVPP, plus MP2's change on going to def2-QZVPP. It isn't extrapolated to a complete basis. Transition metals' outer s and p shells, and the d shells of Ga to Br and In to I, are correlated in these valence bases with no counterpoise correction, which overbinds their saddles and complexes (by up to 26 kJ/mol, or 39%, in a few tests in MP2).", "thermal_terms": "Ideal gases at 1 bar, of rigid rotors with unscaled harmonic vibrations, each in one conformer. The entropy of modes under about 100 cm⁻¹ is damped by Grimme's formula. All the methods share these terms.", "rates": "Transition-state theory from the free reactants over each saddle, with Eckart's tunnelling. That is in series with their meeting, as hard spheres 5 Å across, and with the products' parting, by detailed balance with such a meeting (or for a single product, with its falling apart at kT/h). They're forward rates, in the limit of high pressure, with any complex in a steady state. An error of 10 kJ/mol changes one eightfold at 300 °C. The shared entropies' error can be tenfold too, and isn't in the spread."}, "known_errors": ["Against measurements on small molecules, ωB97M-V missed three of our five marks. Its reaction enthalpies are off by 7 kJ/mol on average (8%) in 27 cases with no transition metal, which passed, and by 20 (24%) in 14 with one, which missed. Its 16 rates of abstraction are off threefold on average, which passed. Its 12 other rates are off twentyfold, and their changes between like cases by 106%, which missed. The worst are its only two of transition metals: Ti(NMe2)4 with NH3 is ten million times too slow, for no known reason, and Fe(CO)4 with H2, which changes spin, 20,000 times too fast. Its 20 activation energies are off by 7 kJ/mol (42%), which missed. In that order CCSD(T), which lacks that Ti case, is off by 6%, 16%, elevenfold, eightfold and 21%. Four more cases have no calculated rate. Nearly all the rates are of silanes and germanes, and none is of Mo, W, Ru, Rh or Ir, nor of an exchange between centres, a silylation, an addition to an oxo or a transfer of O.", "In 47 random cases with a rate, most of them small, a separate search from other random starts gave one over ten times higher in 1 (2%), by 300,000 times, and over ten times lower in 2.", "DFT refines only the potential's lowest saddle for a stage, unless that fails. "], "molecules": {"MoCl4": {"spin": "triplet", "other_spins_over_it_kJ_mol": {"singlet, as one determinant that mixes spins (⟨S²⟩ is 1.00 in ωB97M-V), so the pure spin's gap can be twice this": {"ωB97M-V": 33.9, "PW6B95-D3(BJ)": 32.3, "PBE0-D3(BJ)": 35.2, "r²SCAN-D4": 42.2}}, "reacting_bonds": ["Mo–Cl 2.22 Å, order 1.12"], "charges_e": ["Mo +0.61"], "dipole_D": 0.01, "symmetry_number": 12}, "HBr": {"spin": "singlet", "reacting_bonds": ["H–Br 1.42 Å, order 0.99"], "dipole_D": 0.95, "symmetry_number": 1}, "MoBrCl3": {"spin": "triplet", "other_spins_over_it_kJ_mol": {"singlet, as one determinant that mixes spins (⟨S²⟩ is 1.00 in ωB97M-V), so the pure spin's gap can be twice this": {"ωB97M-V": 33.8, "PW6B95-D3(BJ)": 32.1, "PBE0-D3(BJ)": 35.0, "r²SCAN-D4": 42.0}}, "reacting_bonds": ["Mo–Br 2.36 Å, order 1.15"], "charges_e": ["Mo +0.58"], "dipole_D": 0.08, "symmetry_number": 3}, "HCl": {"spin": "singlet", "reacting_bonds": ["H–Cl 1.28 Å, order 0.99"], "dipole_D": 1.26, "symmetry_number": 1}}, "reaction_enthalpy_at_298_K_kJ_mol": {"ωB97M-V": -5.9, "PW6B95-D3(BJ)": -8.4, "PBE0-D3(BJ)": -8.2, "r²SCAN-D4": -6.3, "CCSD(T)": -10.5, "range": "4.6 kJ/mol, of values near zero", "signs": "agree"}, "of_which_zero_point_kJ_mol": 0.8, "reaction_entropy_at_298_K_J_mol_K": 8.4, "ωB97M-V_reaction_free_energy_at_1_bar_kJ_mol": {"100 °C": -8.9, "200 °C": -9.6, "300 °C": -10.2, "400 °C": -10.8}, "paths": [{"whole_spin": "triplet", "tries": 192, "path": "The lowest found. A lower one may exist.", "stages": [{"saddle_between": "the reactants' complex and the products' complex, by descents in DFT", "imaginary_mode_cm-1": "183i", "enthalpy_over_the_free_reactants_at_298_K_kJ_mol": {"ωB97M-V": 52.2, "PW6B95-D3(BJ)": 50.3, "PBE0-D3(BJ)": 45.9, "r²SCAN-D4": 48.9, "CCSD(T)": 46.6, "range": "6.3 kJ/mol, 13% of their mean size", "signs": "agree"}, "of_which_zero_point_kJ_mol": 4.5, "entropy_at_298_K_J_mol_K": -132.5, "parting": ["Mo–Cl 2.51 Å, order 0.54", "H–Br 2.18 Å, order 0.14"], "forming": ["Mo–Br 2.54 Å, order 0.84", "H–Cl 1.33 Å, order 0.81"], "charge_on_the_first_reactants_atoms_e": 0.12, "spin_on_them": 1.89, "structure_Å": "Mo 0.00 0.00 0.00; Cl 2.41 -0.20 -0.66; Cl -0.38 -1.62 1.44; Cl -0.40 -1.03 -2.01; Cl -1.76 1.34 -0.11; Br 1.11 1.52 1.69; H 2.60 0.59 0.40"}]}], "rates": {"°C": [100, 200, 300, 400], "log10_rate_constant_cm3_per_molecule_and_s": {"ωB97M-V": [-20.6, -18.9, -17.7, -16.9], "PW6B95-D3(BJ)": [-20.4, -18.7, -17.5, -16.7], "PBE0-D3(BJ)": [-19.7, -18.2, -17.1, -16.4], "r²SCAN-D4": [-20.2, -18.5, -17.4, -16.6], "CCSD(T)": [-19.8, -18.3, -17.2, -16.4], "range": [0.9, 0.7, 0.6, 0.5]}, "ωB97M-V_log10_chance_per_collision": [-11.1, -9.4, -8.2, -7.4], "ωB97M-V_limited_at_300_°C_by": "a saddle", "ωB97M-V_tunnelling_factor_at_the_highest_saddle": [1.0, 1.0, 1.0, 1.0]}, "run_times": ["search over shapes, conformers and spins, with the learned potential OrbMol-v2, 4 runs (2 to 5 atoms): 10 to 18 s each on 4 vCPUs (AMD EPYC).", "ωB97X-D3(BJ) relaxations and vibrations, and single points in four functionals, in PySCF, 2 runs (5 atoms): 1,090 to 2,079 s each on 16 vCPUs (AMD EPYC).", "ωB97X-D3(BJ) relaxations and vibrations, and single points in four functionals, in PySCF, 2 runs (2 atoms): 8 to 10 s each on 4 vCPUs (AMD EPYC).", "search for a reaction's path, with the learned potential OrbMol-v2, 2 runs (7 atoms): 123 to 178 s each on 16 vCPUs (Intel Xeon).", "ωB97X-D3(BJ) saddle search and vibrations, and single points in four functionals, in PySCF (7 atoms): 4,594 s on 8 vCPUs (Intel Xeon).", "CCSD(T) in a triple-zeta basis, and MP2 in that and a quadruple-zeta one, in PySCF (7 atoms): 21,092 s on 32 vCPUs (AMD EPYC).", "CCSD(T) in a triple-zeta basis, and MP2 in that and a quadruple-zeta one, in PySCF, 2 runs (5 atoms): 1,144 to 2,970 s each on 16 vCPUs (AMD EPYC, Intel Xeon).", "CCSD(T) in a triple-zeta basis, and MP2 in that and a quadruple-zeta one, in PySCF, 2 runs (2 atoms): 4 to 6 s each on 4 vCPUs (AMD EPYC)."]}